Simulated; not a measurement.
{"formula": "Y4Pt3Ag", "space_group": "Pm", "property": "plasma frequency and Fermi velocity", "method": {"name": "r²SCAN", "program": "The DFT code and BoltzTraP2 26.3.1", "known_error": "In our tests on 28 metals, its plasma frequencies missed the measured ones by 13% in the median and were mostly too high, most of all in the magnets Fe and FeSn, at 1.7 and 2.6 times the measured."}, "notes": ["BoltzTraP2 interpolated the bands from 818 irreducible k-points. The sums over the Fermi surface are at 300 K, without spin–orbit coupling. The plasma frequency is Drude's, unscreened. All electrons are taken to have one mean free path λ, which isn't calculated. Correlations that make electrons heavier are left out."], "structure": {"cell": {"a": 5.581, "b": 4.567, "c": 7.097, "beta": 90.29}, "sites": [["Y", "1a", 0, 0, 0], ["Y", "1a", 0.2267, 0, 0.524], ["Y", "1b", 0.5087, 0.5, 0.1377], ["Y", "1b", 0.7102, 0.5, 0.6482], ["Pt", "1a", 0.5138, 0, 0.8742], ["Pt", "1a", 0.7168, 0, 0.3655], ["Pt", "1b", 0.1992, 0.5, 0.7865], ["Ag", "1b", 0.0118, 0.5, 0.2918]], "relaxed_in": "r²SCAN", "starting_structure": "a guess, made by putting other elements into another crystal's structure, and relaxing or resizing it with learned potentials"}, "values": {"plasma_frequency_eV": 3.44, "rms_fermi_velocity_1e5_m_per_s": 4.08, "resistivity_times_mean_free_path_1e-16_ohm_m2": 18.0, "lowest_plasma_frequency_eV": 2.73, "highest_plasma_frequency_eV": 3.87, "resistivity_times_mean_free_path_along_best_axis_1e-16_ohm_m2": 14.3, "resistivity_times_mean_free_path_along_worst_axis_1e-16_ohm_m2": 28.5}, "ground_state": {"method": "r²SCAN", "program": "dft", "energy_above_hull_meV_per_atom": 0, "magnetic_order": "none"}, "notes_on_the_results": {"notes": ["The plasma frequency is 3.87 eV along c, 3.62 along b and 2.73 along a, with a root mean square of 3.44. On their own k-mesh, these sums have 0.61 states per eV and atom at the Fermi level.", "The resistivity times λ is 14.3 × 10⁻¹⁶ Ω m² along c, 16.2 along b and 28.5 along a, with a harmonic mean of 18.0."]}, "run_times": {"this_property": ["r²SCAN single point with band energies, 5 runs (8 atoms, 240 k-points): from 14 s (bands at 117 k-points) to 33 s (bands at 818 k-points) on 16 vCPUs (AMD EPYC), summing to 1.8 min.", "BoltzTraP2, band interpolation and Boltzmann transport, 3 runs (8 atoms): from 4 s (5 bands, 117 irreducible k-points) to 5 s (6 bands, 818 irreducible k-points) on 4 vCPUs, summing to 14 s.", "Together these used 29 vCPU-minutes."]}}